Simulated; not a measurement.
{"formula": "Rb2Ga2Si3O10", "space_group": "C2", "property": "orbital make-up of the electronic states", "method": {"name": "r²SCAN, with Löwdin's projections of the states", "program": "our DFT code", "known_error": "In our tests on 61 crystals, our DFT code and VASP agreed within 0.05 eV on a centre and 1 point on a share nine times in ten, but another choice of orbitals often changes a share by 10 to 60% of itself, and typically moves a centre by 0.1 eV, or by 0.3 for an early metal's d and 0.7 for a metal's p."}, "notes": ["Our DFT code projects the states on free atoms' orbitals, made orthogonal by Löwdin's method, and our own script averages over energy, so counts and shares are approximate.", "A shell's centre is the mean energy of the middle 80% of its filled states, over all its element's atoms, and its marks are the means around their 10% and 90% points. Its count includes its share of the bonds, so a formally empty shell has one too.", "What a shell has below the lowest energy that is counted, as in the 2s bands of N, O and F, is left out, so its count can be short.", "Energies are from the valence-band top, and states are counted down to −12 eV, or −17 for Rb 4p and Ga 4s. A shell may have gaps between its marks, so its centre is a mean and needn't be a level. Weight in a distant band can pull a mark far out, and the centre too.", "The shares of the highest filled and the lowest empty state are means over any states that are degenerate with them. Those within 0.3 eV can differ, since a flatter band nearby can outweigh that state.", "These states are calculated without spin–orbit coupling, which would split Rb 4p.", "The remaining notes are on the crystal's structure and ground state.", "The gap in r²SCAN is typically 20 to 30% too narrow, by our tests."], "caution": "Some of these results are doubtful; see the notes after them.", "values": {"filled_shells": {"Rb 4p": {"electrons_per_atom": 6.0, "centre_eV": -8.27, "lower_mark_eV": -8.4, "upper_mark_eV": -8.2}, "Ga 4s": {"electrons_per_atom": 0.5, "centre_eV": -5.72, "lower_mark_eV": -7.1, "upper_mark_eV": -3.3}, "Ga 4p": {"electrons_per_atom": 0.8, "centre_eV": -3.34, "lower_mark_eV": -5.2, "upper_mark_eV": -1.4}, "Si 3p": {"electrons_per_atom": 0.9, "centre_eV": -3.81, "lower_mark_eV": -6.3, "upper_mark_eV": -1.6}, "O 2p": {"electrons_per_atom": 5.1, "centre_eV": -2.07, "lower_mark_eV": -5.4, "upper_mark_eV": -0.3}}, "shares_within_0.3_eV_of_the_valence_band_top_percent": {"O 2p": 97, "the rest": 2}, "shares_within_0.3_eV_of_the_conduction_band_bottom_percent": {"Ga 4s": 14, "O 2p": 5, "Ga 4p": 1, "the rest": 80}, "shares_of_the_highest_filled_state_percent": {"O 2p": 97, "the rest": 2}, "shares_of_the_lowest_empty_state_percent": {"Ga 4s": 13, "O 2p": 4, "the rest": 83}}, "structure": {"cell": {"a": 17.185, "b": 6.532, "c": 12.669, "beta": 132.55}, "sites": [["Rb", "4c", 0.1351, 0, 0.3747], ["Rb", "4c", 0.2351, 0.7465, 0.8768], ["Ga", "4c", 0.0516, 0.5106, 0.1847], ["Ga", "4c", 0.1262, 0.2562, 0.6905], ["Si", "2a", 0, 0.1217, 0], ["Si", "2b", 0, 0.8683, 0.5], ["Si", "4c", 0.0782, 0.5029, 0.4454], ["Si", "4c", 0.1357, 0.7536, 0.067], ["O", "4c", 0.0024, 0.2523, 0.1106], ["O", "4c", 0.0449, 0.4471, 0.6814], ["O", "4c", 0.0503, 0.708, 0.8966], ["O", "4c", 0.065, 0.003, 0.6446], ["O", "4c", 0.0853, 0.7254, 0.5141], ["O", "4c", 0.1058, 0.9754, 0.0954], ["O", "4c", 0.1321, 0.5267, 0.379], ["O", "4c", 0.1409, 0.5727, 0.1581], ["O", "4c", 0.1455, 0.3318, 0.5704], ["O", "4c", 0.248, 0.2739, 0.8795]], "relaxed_in": "r²SCAN", "starting_structure": "a guess, made by putting other elements into another crystal's structure, and relaxing or resizing it with learned potentials"}, "ground_state": {"method": "r²SCAN", "program": "our DFT code", "energy_above_hull_meV_per_atom": 0, "magnetic_order": "none"}, "notes_on_the_results": {"notes": ["The highest energy at which Rb 4p holds most of the states is −8.18 eV, and the next band begins 0.35 eV above that.", "The rest of the states lies in shells that aren't named, such as most elements' outer s, or in no orbital, as between the atoms. At the conduction-band bottom it is so large that the named shells are a poor description. Most metals' empty p shells aren't projected on, so their neighbours' counts and shares take in part of that weight."]}, "run_times": {"this_property": ["Our DFT code, r²SCAN single point with density of states (34 atoms, 5×5×5 k-mesh, 10×10×10 k-mesh for the density of states): 7.7 min on 16 vCPUs (Intel Xeon)."]}}